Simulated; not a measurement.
{"series": "Selective deposition: RuO₄ [ruthenium tetroxide] on a layer of each inhibitor on methylated amorphous SiO₂ (a model of SiOCH), with 2.8 Si–CH₃ and 1.4 OH per nm²", "what_changes": "the inhibitor", "about": "These values are gathered from the members' own records, and the series may have further members that aren't given here. A pair of members is compared in the methods that have both. The methods disagree on it if two put it in opposite orders, each by more than any stated margin, and it's otherwise too close to tell if one is within that margin. Signs are counted likewise. A percentage is null where the mean size is within the margin. Agreement between methods doesn't show that they're right.", "quantities": [{"quantity": "the whole precursor's adsorption energy on the full layer, in eV", "methods_and_checks": ["Plane-wave PAW DFT on slabs in the DFT code. Learned potentials proposed the structures, r²SCAN+rVV10 converged them, and any other method is a single point on those. Energies have no zero-point terms. Each member has the fastest of its searched reactions, by transition-state theory at 250 °C and 10 Pa, so the sort can change along the series. A product can fall back until its by-product leaves, or until a further step uses it up, which is assumed to take a second. An H atom that splits off an arriving molecule on a metal is assumed not to return. The layer is one packing in a small periodic cell, on an ideal slab, and a missing molecule repeats in every cell. A real layer has a range of gaps, and boundaries and dirt, and can spread aside to make room. A co-reactant can also change it, as by hydrolysing a silane's remaining ligands. So these numbers don't say whether a real film grows. No barrier in a layer has been checked against a measurement. Forty cases on layers were searched again, from another seed and with twice the effort. In r²SCAN+rVV10, 76 bound states moved by 0.06 eV on average (5% of the binding), and three were lower by 0.2 to 0.9 eV. 126 reactions' tops moved by 0.15 eV (13% of their mean distance from the gas's level): 12 were lower by 0.2 to 1.3 eV, and 14 higher by 0.2 to 1.0. So the fastest rate at 250 °C moved over a hundredfold on 17 of 75 faces. Both searches share their potentials and their rules for sites, and can miss the same path. These are calculated steps on ideal slabs, and no forecast of whether or where a film grows, even where the methods agree. A rule that we built on such steps called 22 of 50 published cases of selective deposition rightly (44%), where always saying “no selectivity” gets 25."], "members": [{"member": "AcOH [acetic acid]", "r²SCAN+rVV10": -0.61, "rev-vdW-DF2": -0.46, "optB88-vdW": -0.7, "HSE06-D3(BJ)": -0.67, "ωB97M-V": -0.6}, {"member": "BuPO₃H₂ [butylphosphonic acid]", "r²SCAN+rVV10": -0.43, "rev-vdW-DF2": -0.32, "optB88-vdW": -0.48, "HSE06-D3(BJ)": -0.48, "ωB97M-V": -0.4}, {"member": "HCOOH [formic acid]", "r²SCAN+rVV10": -0.56, "rev-vdW-DF2": -0.39, "optB88-vdW": -0.62, "HSE06-D3(BJ)": -0.6, "ωB97M-V": -0.54}, {"member": "IMe [1,3-dimethylimidazol-2-ylidene]", "r²SCAN+rVV10": -0.49, "rev-vdW-DF2": -0.35, "optB88-vdW": -0.53, "HSE06-D3(BJ)": -0.48}, {"member": "MeSO₃H [methanesulfonic acid]", "r²SCAN+rVV10": -0.48, "rev-vdW-DF2": -0.4, "optB88-vdW": -0.61, "HSE06-D3(BJ)": -0.62, "ωB97M-V": -0.47}, {"member": "OctPO₃H₂ [octylphosphonic acid]", "r²SCAN+rVV10": -0.51, "rev-vdW-DF2": -0.29, "optB88-vdW": -0.49, "HSE06-D3(BJ)": -0.49, "ωB97M-V": -0.49}, {"member": "Si(nBu)(OH)₃ [butyltrihydroxysilane]", "r²SCAN+rVV10": -0.52, "rev-vdW-DF2": -0.42, "optB88-vdW": -0.6, "HSE06-D3(BJ)": -0.5, "ωB97M-V": -0.51}, {"member": "SiMe₂(NMe₂)₂ [bis(dimethylamino)dimethylsilane]", "r²SCAN+rVV10": -0.56, "rev-vdW-DF2": -0.4, "optB88-vdW": -0.61, "HSE06-D3(BJ)": -0.48}, {"member": "SiMe₂(nBu)(NMe₂) [butyl(dimethylamino)dimethylsilane]", "r²SCAN+rVV10": -0.52, "rev-vdW-DF2": -0.35, "optB88-vdW": -0.55, "HSE06-D3(BJ)": -0.51}, {"member": "SiMe₂(nOct)(NMe₂) [(dimethylamino)dimethyl(octyl)silane]", "r²SCAN+rVV10": -0.44, "rev-vdW-DF2": -0.34, "optB88-vdW": -0.51, "HSE06-D3(BJ)": -0.46}, {"member": "SiMe₃(NMe₂) [(dimethylamino)trimethylsilane]", "r²SCAN+rVV10": -0.6, "rev-vdW-DF2": -0.47, "optB88-vdW": -0.7, "HSE06-D3(BJ)": -0.69, "ωB97M-V": -0.58}, {"member": "nPrCOOH [butanoic acid]", "r²SCAN+rVV10": -0.46, "rev-vdW-DF2": -0.27, "optB88-vdW": -0.45, "HSE06-D3(BJ)": -0.47, "ωB97M-V": -0.43}, {"member": "tBuCOOH [pivalic acid]", "r²SCAN+rVV10": -0.61, "rev-vdW-DF2": -0.46, "optB88-vdW": -0.71, "HSE06-D3(BJ)": -0.68, "ωB97M-V": -0.6}], "agreement": {"margin": 0.1, "all methods": {"on_each_member's_sign": {"agree": 13, "disagree": 0}, "on_each_pair's_order": {"agree": 12, "disagree": 0, "too_close_to_tell": 66}}, "rev-vdW-DF2 against r²SCAN+rVV10": {"on_each_member's_sign": {"agree": 13, "disagree": 0}, "on_each_pair's_order": {"agree": 12, "disagree": 0, "too_close_to_tell": 66}, "mean_difference": 0.144, "mean_absolute_difference_as_percent_of_the_mean_size": 27.5, "mean_absolute_difference_in_changes_between_members_as_percent_of_their_mean_size": null}, "optB88-vdW against r²SCAN+rVV10": {"on_each_member's_sign": {"agree": 13, "disagree": 0}, "on_each_pair's_order": {"agree": 15, "disagree": 0, "too_close_to_tell": 63}, "mean_difference": -0.0592, "mean_absolute_difference_as_percent_of_the_mean_size": 12.2, "mean_absolute_difference_in_changes_between_members_as_percent_of_their_mean_size": null}, "HSE06-D3(BJ) against r²SCAN+rVV10": {"on_each_member's_sign": {"agree": 13, "disagree": 0}, "on_each_pair's_order": {"agree": 14, "disagree": 0, "too_close_to_tell": 64}, "mean_difference": -0.0262, "mean_absolute_difference_as_percent_of_the_mean_size": 9.1, "mean_absolute_difference_in_changes_between_members_as_percent_of_their_mean_size": null}, "ωB97M-V against r²SCAN+rVV10": {"on_each_member's_sign": {"agree": 9, "disagree": 0}, "on_each_pair's_order": {"agree": 10, "disagree": 0, "too_close_to_tell": 26}, "mean_difference": 0.0178, "mean_absolute_difference_as_percent_of_the_mean_size": 3.3, "mean_absolute_difference_in_changes_between_members_as_percent_of_their_mean_size": null}}}, {"quantity": "the energy of the fastest reaction's top on the full layer, from the reactants, in eV", "methods_and_checks": ["Plane-wave PAW DFT on slabs in the DFT code. Learned potentials proposed the structures, r²SCAN+rVV10 converged them, and any other method is a single point on those. Energies have no zero-point terms. Each member has the fastest of its searched reactions, by transition-state theory at 250 °C and 10 Pa, so the sort can change along the series. A product can fall back until its by-product leaves, or until a further step uses it up, which is assumed to take a second. An H atom that splits off an arriving molecule on a metal is assumed not to return. The layer is one packing in a small periodic cell, on an ideal slab, and a missing molecule repeats in every cell. A real layer has a range of gaps, and boundaries and dirt, and can spread aside to make room. A co-reactant can also change it, as by hydrolysing a silane's remaining ligands. So these numbers don't say whether a real film grows. No barrier in a layer has been checked against a measurement. Forty cases on layers were searched again, from another seed and with twice the effort. In r²SCAN+rVV10, 76 bound states moved by 0.06 eV on average (5% of the binding), and three were lower by 0.2 to 0.9 eV. 126 reactions' tops moved by 0.15 eV (13% of their mean distance from the gas's level): 12 were lower by 0.2 to 1.3 eV, and 14 higher by 0.2 to 1.0. So the fastest rate at 250 °C moved over a hundredfold on 17 of 75 faces. Both searches share their potentials and their rules for sites, and can miss the same path. These are calculated steps on ideal slabs, and no forecast of whether or where a film grows, even where the methods agree. A rule that we built on such steps called 22 of 50 published cases of selective deposition rightly (44%), where always saying “no selectivity” gets 25."], "members": [{"member": "AcOH [acetic acid]", "note": "C–H* + RuO₄ → C–(RuO₄·H)*.", "r²SCAN+rVV10": 0.75, "rev-vdW-DF2": 0.8, "optB88-vdW": 0.64, "HSE06-D3(BJ)": 0.6, "ωB97M-V": 0.78}, {"member": "BuPO₃H₂ [butylphosphonic acid]", "note": "[C₄H₉O₃P]H* + RuO₄ → [C₄H₉O₃P]ORuO₂(OH)*, where the inhibitor's group is in square brackets.", "r²SCAN+rVV10": 0.62, "rev-vdW-DF2": 0.65, "optB88-vdW": 0.57, "HSE06-D3(BJ)": 0.58, "ωB97M-V": 0.73}, {"member": "HCOOH [formic acid]", "note": "[CO₂]H* + RuO₄ → [CO₂]ORuO₂(OH)*, where the inhibitor's group is in square brackets.", "r²SCAN+rVV10": 0.34, "rev-vdW-DF2": 0.37, "optB88-vdW": 0.26, "HSE06-D3(BJ)": 0.3, "ωB97M-V": 0.65}, {"member": "IMe [1,3-dimethylimidazol-2-ylidene]", "note": "[C₅H₉N₂]* + RuO₄ → [C₅H₉N₂]O₂RuO₂*, where the inhibitor's group is in square brackets. Its product has a RuC₅H₉N₂O₄ with no bond to the face or the layer. Whether that would stay wasn't calculated.", "r²SCAN+rVV10": 0.22, "rev-vdW-DF2": 0.27, "optB88-vdW": 0.16, "HSE06-D3(BJ)": 0.16}, {"member": "MeSO₃H [methanesulfonic acid]", "note": "C–H* + RuO₄ → C–(RuO₄·H)*.", "r²SCAN+rVV10": 0.81, "rev-vdW-DF2": 0.9, "optB88-vdW": 0.74, "HSE06-D3(BJ)": 0.66, "ωB97M-V": 0.84}, {"member": "OctPO₃H₂ [octylphosphonic acid]", "note": "[C₈H₁₇O₃P]H* + RuO₄ → [C₈H₁₇O₃P]ORuO₂(OH)*, where the inhibitor's group is in square brackets.", "r²SCAN+rVV10": 0.59, "rev-vdW-DF2": 0.57, "optB88-vdW": 0.53, "HSE06-D3(BJ)": 0.53, "ωB97M-V": 0.69}, {"member": "Si(nBu)(OH)₃ [butyltrihydroxysilane]", "note": "[C₄H₁₀O₃Si]H* + RuO₄ → [C₄H₁₀O₃Si]ORuO₂(OH)*, where the inhibitor's group is in square brackets.", "r²SCAN+rVV10": 0.51, "rev-vdW-DF2": 0.56, "optB88-vdW": 0.44, "HSE06-D3(BJ)": 0.47, "ωB97M-V": 0.64}, {"member": "SiMe₂(NMe₂)₂ [bis(dimethylamino)dimethylsilane]", "note": "[C₄H₁₁NSi]H* + RuO₄ → [C₄H₁₁NSi]ORuO₂(OH)*, where the inhibitor's group is in square brackets.", "r²SCAN+rVV10": -0.18, "rev-vdW-DF2": -0.14, "optB88-vdW": -0.28, "HSE06-D3(BJ)": -0.25}, {"member": "SiMe₂(nBu)(NMe₂) [butyl(dimethylamino)dimethylsilane]", "note": "[C₆H₁₄Si]H* + RuO₄ → [C₆H₁₄Si]ORuO₂(OH)*, where the inhibitor's group is in square brackets.", "r²SCAN+rVV10": 0.6, "rev-vdW-DF2": 0.61, "optB88-vdW": 0.53, "HSE06-D3(BJ)": 0.51}, {"member": "SiMe₂(nOct)(NMe₂) [(dimethylamino)dimethyl(octyl)silane]", "note": "[C₁₀H₂₂Si]H* + RuO₄ → [C₁₀H₂₂Si]ORuO₂(OH)*, where the inhibitor's group is in square brackets.", "r²SCAN+rVV10": 0.54, "rev-vdW-DF2": 0.61, "optB88-vdW": 0.43, "HSE06-D3(BJ)": 0.45}, {"member": "SiMe₃(NMe₂) [(dimethylamino)trimethylsilane]", "note": "[C₃H₈Si]H* + RuO₄ → [C₃H₈Si]ORuO₂(OH)*, where the inhibitor's group is in square brackets.", "r²SCAN+rVV10": 0.76, "rev-vdW-DF2": 0.82, "optB88-vdW": 0.72, "HSE06-D3(BJ)": 0.67, "ωB97M-V": 0.77}, {"member": "nPrCOOH [butanoic acid]", "note": "[C₄H₆O₂]H* + RuO₄ → [C₄H₆O₂]ORuO₂(OH)*, where the inhibitor's group is in square brackets.", "r²SCAN+rVV10": 0.56, "rev-vdW-DF2": 0.66, "optB88-vdW": 0.56, "HSE06-D3(BJ)": 0.55, "ωB97M-V": 0.68}, {"member": "tBuCOOH [pivalic acid]", "note": "[C₅H₈O₂]H* + RuO₄ → [C₅H₈O₂]ORuO₂(OH)*, where the inhibitor's group is in square brackets.", "r²SCAN+rVV10": 0.63, "rev-vdW-DF2": 0.79, "optB88-vdW": 0.56, "HSE06-D3(BJ)": 0.51, "ωB97M-V": 0.59}], "agreement": {"margin": 0.1, "all methods": {"on_each_member's_sign": {"agree": 13, "disagree": 0}, "on_each_pair's_order": {"agree": 38, "disagree": 1, "too_close_to_tell": 39}}, "rev-vdW-DF2 against r²SCAN+rVV10": {"on_each_member's_sign": {"agree": 13, "disagree": 0}, "on_each_pair's_order": {"agree": 52, "disagree": 0, "too_close_to_tell": 26}, "mean_difference": 0.0554, "mean_absolute_difference_as_percent_of_the_mean_size": 10.7, "mean_absolute_difference_in_changes_between_members_as_percent_of_their_mean_size": 17.8}, "optB88-vdW against r²SCAN+rVV10": {"on_each_member's_sign": {"agree": 13, "disagree": 0}, "on_each_pair's_order": {"agree": 52, "disagree": 0, "too_close_to_tell": 26}, "mean_difference": -0.0685, "mean_absolute_difference_as_percent_of_the_mean_size": 12.5, "mean_absolute_difference_in_changes_between_members_as_percent_of_their_mean_size": 11.9}, "HSE06-D3(BJ) against r²SCAN+rVV10": {"on_each_member's_sign": {"agree": 13, "disagree": 0}, "on_each_pair's_order": {"agree": 48, "disagree": 0, "too_close_to_tell": 30}, "mean_difference": -0.0777, "mean_absolute_difference_as_percent_of_the_mean_size": 14.2, "mean_absolute_difference_in_changes_between_members_as_percent_of_their_mean_size": 18.0}, "ωB97M-V against r²SCAN+rVV10": {"on_each_member's_sign": {"agree": 9, "disagree": 0}, "on_each_pair's_order": {"agree": 12, "disagree": 0, "too_close_to_tell": 24}, "mean_difference": 0.0889, "mean_absolute_difference_as_percent_of_the_mean_size": 15.8, "mean_absolute_difference_in_changes_between_members_as_percent_of_their_mean_size": 66.2}}}, {"quantity": "the whole precursor's adsorption energy on the layer with one molecule missing, in eV", "methods_and_checks": ["Plane-wave PAW DFT on slabs in the DFT code. Learned potentials proposed the structures, r²SCAN+rVV10 converged them, and any other method is a single point on those. Energies have no zero-point terms. Each member has the fastest of its searched reactions, by transition-state theory at 250 °C and 10 Pa, so the sort can change along the series. A product can fall back until its by-product leaves, or until a further step uses it up, which is assumed to take a second. An H atom that splits off an arriving molecule on a metal is assumed not to return. The layer is one packing in a small periodic cell, on an ideal slab, and a missing molecule repeats in every cell. A real layer has a range of gaps, and boundaries and dirt, and can spread aside to make room. A co-reactant can also change it, as by hydrolysing a silane's remaining ligands. So these numbers don't say whether a real film grows. No barrier in a layer has been checked against a measurement. Forty cases on layers were searched again, from another seed and with twice the effort. In r²SCAN+rVV10, 76 bound states moved by 0.06 eV on average (5% of the binding), and three were lower by 0.2 to 0.9 eV. 126 reactions' tops moved by 0.15 eV (13% of their mean distance from the gas's level): 12 were lower by 0.2 to 1.3 eV, and 14 higher by 0.2 to 1.0. So the fastest rate at 250 °C moved over a hundredfold on 17 of 75 faces. Both searches share their potentials and their rules for sites, and can miss the same path. These are calculated steps on ideal slabs, and no forecast of whether or where a film grows, even where the methods agree. A rule that we built on such steps called 22 of 50 published cases of selective deposition rightly (44%), where always saying “no selectivity” gets 25."], "members": [{"member": "HCOOH [formic acid]", "r²SCAN+rVV10": -0.58, "rev-vdW-DF2": -0.43, "optB88-vdW": -0.66, "HSE06-D3(BJ)": -0.64, "ωB97M-V": -0.56}, {"member": "Si(nBu)(OH)₃ [butyltrihydroxysilane]", "r²SCAN+rVV10": -0.83, "rev-vdW-DF2": -0.63, "optB88-vdW": -0.84, "HSE06-D3(BJ)": -0.82}], "agreement": {"margin": 0.1, "all methods": {"on_each_member's_sign": {"agree": 2, "disagree": 0}, "on_each_pair's_order": {"agree": 1, "disagree": 0}}, "rev-vdW-DF2 against r²SCAN+rVV10": {"on_each_member's_sign": {"agree": 2, "disagree": 0}, "on_each_pair's_order": {"agree": 1, "disagree": 0}, "mean_difference": 0.175, "mean_absolute_difference_as_percent_of_the_mean_size": 24.8, "mean_absolute_difference_in_changes_between_members_as_percent_of_their_mean_size": 20.0}, "optB88-vdW against r²SCAN+rVV10": {"on_each_member's_sign": {"agree": 2, "disagree": 0}, "on_each_pair's_order": {"agree": 1, "disagree": 0}, "mean_difference": -0.045, "mean_absolute_difference_as_percent_of_the_mean_size": 6.4, "mean_absolute_difference_in_changes_between_members_as_percent_of_their_mean_size": 28.0}, "HSE06-D3(BJ) against r²SCAN+rVV10": {"on_each_member's_sign": {"agree": 2, "disagree": 0}, "on_each_pair's_order": {"agree": 1, "disagree": 0}, "mean_difference": -0.025, "mean_absolute_difference_as_percent_of_the_mean_size": 5.0, "mean_absolute_difference_in_changes_between_members_as_percent_of_their_mean_size": 28.0}}}, {"quantity": "the energy of the fastest reaction's top on the layer with one molecule missing, from the reactants, in eV", "methods_and_checks": ["Plane-wave PAW DFT on slabs in the DFT code. Learned potentials proposed the structures, r²SCAN+rVV10 converged them, and any other method is a single point on those. Energies have no zero-point terms. Each member has the fastest of its searched reactions, by transition-state theory at 250 °C and 10 Pa, so the sort can change along the series. A product can fall back until its by-product leaves, or until a further step uses it up, which is assumed to take a second. An H atom that splits off an arriving molecule on a metal is assumed not to return. The layer is one packing in a small periodic cell, on an ideal slab, and a missing molecule repeats in every cell. A real layer has a range of gaps, and boundaries and dirt, and can spread aside to make room. A co-reactant can also change it, as by hydrolysing a silane's remaining ligands. So these numbers don't say whether a real film grows. No barrier in a layer has been checked against a measurement. Forty cases on layers were searched again, from another seed and with twice the effort. In r²SCAN+rVV10, 76 bound states moved by 0.06 eV on average (5% of the binding), and three were lower by 0.2 to 0.9 eV. 126 reactions' tops moved by 0.15 eV (13% of their mean distance from the gas's level): 12 were lower by 0.2 to 1.3 eV, and 14 higher by 0.2 to 1.0. So the fastest rate at 250 °C moved over a hundredfold on 17 of 75 faces. Both searches share their potentials and their rules for sites, and can miss the same path. These are calculated steps on ideal slabs, and no forecast of whether or where a film grows, even where the methods agree. A rule that we built on such steps called 22 of 50 published cases of selective deposition rightly (44%), where always saying “no selectivity” gets 25."], "members": [{"member": "HCOOH [formic acid]", "note": "[CO₂]H* + RuO₄ → [CO₂]ORuO₂(OH)*, where the inhibitor's group is in square brackets.", "r²SCAN+rVV10": 0.34, "rev-vdW-DF2": 0.35, "optB88-vdW": 0.25, "HSE06-D3(BJ)": 0.29, "ωB97M-V": 0.64}, {"member": "Si(nBu)(OH)₃ [butyltrihydroxysilane]", "note": "C–H* + RuO₄ → C–(RuO₄·H)*.", "r²SCAN+rVV10": 0.46, "rev-vdW-DF2": 0.63, "optB88-vdW": 0.5, "HSE06-D3(BJ)": 0.49}], "agreement": {"margin": 0.1, "all methods": {"on_each_member's_sign": {"agree": 2, "disagree": 0}, "on_each_pair's_order": {"agree": 1, "disagree": 0}}, "rev-vdW-DF2 against r²SCAN+rVV10": {"on_each_member's_sign": {"agree": 2, "disagree": 0}, "on_each_pair's_order": {"agree": 1, "disagree": 0}, "mean_difference": 0.09, "mean_absolute_difference_as_percent_of_the_mean_size": 22.5, "mean_absolute_difference_in_changes_between_members_as_percent_of_their_mean_size": 133.3}, "optB88-vdW against r²SCAN+rVV10": {"on_each_member's_sign": {"agree": 2, "disagree": 0}, "on_each_pair's_order": {"agree": 1, "disagree": 0}, "mean_difference": -0.025, "mean_absolute_difference_as_percent_of_the_mean_size": 16.2, "mean_absolute_difference_in_changes_between_members_as_percent_of_their_mean_size": 108.3}, "HSE06-D3(BJ) against r²SCAN+rVV10": {"on_each_member's_sign": {"agree": 2, "disagree": 0}, "on_each_pair's_order": {"agree": 1, "disagree": 0}, "mean_difference": -0.01, "mean_absolute_difference_as_percent_of_the_mean_size": 10.0, "mean_absolute_difference_in_changes_between_members_as_percent_of_their_mean_size": 66.7}}}]}